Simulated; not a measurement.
{"series": "A film of polar (Pca2₁) Hf₀.₅Zr₀.₅O₂ (001), 8 cation planes thick, at the polar bulk's lattice, between two like electrodes, polarised upwards, with one O vacancy between cation planes 1 and 2, on a site that is threefold in the bulk", "what_changes": "both electrodes", "about": "These values are gathered from the members' own records, and the series may have further members that aren't given here. A pair of members is compared in the methods that have both. The methods disagree on it if two put it in opposite orders, each by more than any stated margin, and it's otherwise too close to tell if one is within that margin. Signs are counted likewise. A percentage is null where the mean size is within the margin. Agreement between methods doesn't show that they're right.", "quantities": [{"quantity": "the energy to make the defect, in eV, against half of O₂", "methods_and_checks": ["Each is a shorted, periodic stack at 0 K, relaxed in r²SCAN+rVV10 in VASP from one domain, with interfaces that the learned potential PET-MAD proposed. The other methods are single points on that structure. The electrodes are strained onto the film, by amounts and in cells that can differ between members. An alloy is one ordered arrangement. A stack with an electrode of pure Fe, Co or Ni has collinear spin, and any other has no spin, even if it's magnetic. A defect can trade electrons with the electrodes, and a charged one is then a sheet of charge, which can cost more than a dilute one would. These energies have no measured values to be checked against. Faces of nearly the same energy can have very different barriers, and the search can miss a lower one. Between HfO₂, Hf₀.₅Zr₀.₅O₂ and ZrO₂ on one electrode, beyond the usual shift between those films, 30% of the barriers differed by over 0.25 eV (14% of their mean), and the worst by 2.5 eV, which can reverse the change on switching. So such a difference may come from the face that was found, and not from the film or electrode."], "members": [{"member": "Mo(110)", "note": "There is one in 79 Å², and the emptied site is 0.7 Å above the bottom cation plane. Its cell has 79 Å², with an electrode strained by up to 3%.", "r²SCAN+rVV10": 5.96, "PBEsol": 5.48, "LDA": 5.96, "RPBE": 4.96}, {"member": "Ti-ended TiN(111)", "note": "There is one in 79 Å², and the emptied site is 0.8 Å above the bottom cation plane. Its cell has 79 Å², with an electrode strained by up to 1%.", "r²SCAN+rVV10": 6.32, "PBEsol": 5.87, "LDA": 6.4, "RPBE": 5.23}], "agreement": {"margin": 0.05, "all methods": {"on_each_member's_sign": {"agree": 2, "disagree": 0}, "on_each_pair's_order": {"agree": 1, "disagree": 0}}, "PBEsol against r²SCAN+rVV10": {"on_each_member's_sign": {"agree": 2, "disagree": 0}, "on_each_pair's_order": {"agree": 1, "disagree": 0}, "mean_difference": -0.465, "mean_absolute_difference_as_percent_of_the_mean_size": 7.6, "mean_absolute_difference_in_changes_between_members_as_percent_of_their_mean_size": 8.3}, "LDA against r²SCAN+rVV10": {"on_each_member's_sign": {"agree": 2, "disagree": 0}, "on_each_pair's_order": {"agree": 1, "disagree": 0}, "mean_difference": 0.04, "mean_absolute_difference_as_percent_of_the_mean_size": 0.7, "mean_absolute_difference_in_changes_between_members_as_percent_of_their_mean_size": 22.2}, "RPBE against r²SCAN+rVV10": {"on_each_member's_sign": {"agree": 2, "disagree": 0}, "on_each_pair's_order": {"agree": 1, "disagree": 0}, "mean_difference": -1.04, "mean_absolute_difference_as_percent_of_the_mean_size": 17.0, "mean_absolute_difference_in_changes_between_members_as_percent_of_their_mean_size": 25.0}}}]}